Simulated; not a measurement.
{"material": "P6₃mc MgTe(11-20) on P4/nmm WO₃(001)", "family": "junctions of semiconductors and insulators", "design": {"substrate": "WO3", "film": "MgTe", "fit": 1}, "method": "One abrupt interface between two stoichiometric slabs in vacuum, at 0 K, with the film strained to the substrate. Indices are on the axes of each space group's standard setting. Each crystal was relaxed beforehand in r²SCAN+rVV10 in VASP. The learned potential PET-MAD ranked its faces and endings, and with D3 chose the arrangement, and but for magnetic metals and some other magnets set the film's thinning and inner displacements and each slab's far face, which DFT holds as they are. r²SCAN+rVV10 in our DFT code (PAW, 480 eV, dipole correction) relaxed up to 6 Å on each side of the interface, and the same atoms of each slab alone, for up to three pairs of endings. The values are those of the pair with the highest work of separation less the cost of its two cuts, which is the potential's less what the bare slabs gain in DFT. Band edges are those of the unstrained bulk crystals in HSE06, plus any spin–orbit shift from r²SCAN in VASP, lined up by the atoms' potentials in each slab's middle, and followed to the interface along any field there.", "check_against_measurements": {"summary": "The valence offsets were compared with published measurements on 103 pairs, whatever face was measured, and the conduction offsets on 40, many of them derived from measured gaps. They were 0.91 and 0.93 eV off (root mean square). Half of the valence offsets were within 0.38 eV, but 19 missed by over 1 eV, and the worst by 3.9 eV. Sorted afterwards, those with a face that is said to be made neutral by a partly filled plane, or with a warning of a field, did no better than predicting no change, and those with a gap of over 6 eV were about 1.2 eV off. The work and the dipole are unchecked. About a fifth of the library was added after this comparison: most of its magnets, ordered alloys and semimetals, every crystal of over 24 atoms, and those with Pr, Nd or a noble gas.", "properties": {"valence offset": {"bar": "missed, with a mean error in a change of 0.92 eV, against a bar of 0.35 and 1.76 for predicting no change", "least_change_taken_as_resolved": "0.95 eV"}, "conduction offset": {"bar": "missed, with a mean error in a change of 0.70 eV, against a bar of 0.35 and 1.42 for predicting no change", "least_change_taken_as_resolved": "0.95 eV"}}}, "warnings": ["Nothing tests how far the two crystals would react in time, or whether this interface could be grown. Other faces, endings or oxygen contents can give very different values."], "caution": "Some of these results are doubtful; see the notes after them.", "substrate": {"formula": "WO3", "space_group": "P4/nmm", "lattice_lengths_A": [5.302, 5.302, 3.92], "face": "(001)", "cells_in_the_ending": 1, "outer_planes_before_relaxing": "O, WO₄ at 2.0 Å, W at 2.3 Å (the cut goes through a plane of O₂, and leaves it partly filled, with O)", "on_the_relaxed_bare_face": "each element's outermost atom lies at a depth of 0.0 Å for O and 1.7 Å for W", "hse06_gap_eV": 1.66, "r2scan_rvv10_gap_without_spin_orbit_coupling_eV": 0.94, "spin_orbit_coupling_included": true, "bare_ionisation_energy_eV": 8.52, "bare_electron_affinity_eV": 6.85}, "film": {"formula": "MgTe", "space_group": "P6_3mc", "lattice_lengths_A": [4.554, 4.554, 7.436], "face": "(11-20)", "cells_in_the_ending": 1, "outer_planes_before_relaxing": "Mg₂Te₂, Mg₂Te₂ at 2.3 Å", "on_the_relaxed_bare_face": "each element's outermost atom lies at a depth of 0.0 Å for Te and 0.7 Å for Mg", "note": "The lattice lengths are the unstrained crystal's, and the bare levels the strained film's.", "hse06_gap_eV": 3.11, "r2scan_rvv10_gap_without_spin_orbit_coupling_eV": 3.15, "spin_orbit_coupling_included": true, "bare_ionisation_energy_eV": 6.12, "bare_electron_affinity_eV": 3.01}, "fit": "1 cell of MgTe(11-20) on 2 of WO₃(001), with [1-100] along [110], in 56.2 Å² and 128 atoms; the film is strained by +0.8% and −4.9% in the plane and +2.4% along its normal", "values": {"valence_offset_eV": 1.89, "conduction_offset_eV": 3.34, "work_of_separation_J_per_m2": 0.94, "shortest_distance_across_A": 1.96, "interface_dipole_eV": -0.51, "alignment": "a broken gap (type III), with the lower conduction edge in WO₃ and the higher valence edge in MgTe"}, "standard_errors": {"valence_offset_eV": 0.2, "conduction_offset_eV": 0.2, "interface_dipole_eV": 0.2}, "definitions": {"valence_offset_eV": "The film's valence edge less the substrate's.", "conduction_offset_eV": "The film's conduction edge less the substrate's.", "work_of_separation_J_per_m2": "The energy to part the interface into two relaxed slabs, with the film still strained.", "shortest_distance_across_A": "The shortest distance between an atom of the substrate and one of the film.", "interface_dipole_eV": "How far joining raises the film's levels against the substrate's, from where a common vacuum level puts them.", "standard_errors": "Rough allowances for tied endings, a field in a slab, charge in r²SCAN's bands or a semimetal's gap on the k-mesh. They aren't statistical, and leave out the method's own error."}, "search": ["the learned potential PET-MAD, with D3's dispersion, relaxed 32 placings, and has a work of separation of 1.00 J/m² for this one", "WO₃ ends, before relaxing and in one cell of its face, in O, WO₄ at 2.0 Å, W at 2.3 Å (the cut goes through a plane of O₂, and leaves it partly filled, with O)", "MgTe ends, before relaxing and in one cell of its face, in Mg₂Te₂, Mg₂Te₂ at 2.3 Å"], "other_endings": [], "bonding": "shortest distance across 1.96 Å (Mg–O, the film's atom first); contacts within 1.17 times their covalent radii and 0.7 Å of both atoms' shortest: Mg–O 3.6 per nm² at 1.96 Å, Te–W 3.6 per nm² at 3.22 Å", "structure": {"cell_A": [[5.302, 5.302, 0.0], [-5.302, 5.302, 0.0], [0.0, 0.0, 56.0]], "symbols": "O W O O O O W O O W O O O O W O O W O O O O W O O W O O O O W O O W O O O O W O O W O O O O W O O W O O O O W O O W O O O O W O O W O O O O W O O W O O O O W O O W O O O O W O O W O O O O W O Mg Mg Te Te Mg Mg Te Te Mg Mg Te Te Mg Mg Te Te Mg Mg Te Te Mg Mg Te Te Mg Mg Te Te Mg Mg Te Te", "substrate_atoms": 96, "positions_from_the_learned_potential_A": [[-0.0, 2.65, 7.28], [0.01, 2.65, 8.96], [-1.35, 6.6, 9.24], [-3.95, 6.6, 9.24], [1.35, 4.01, 9.23], [3.94, 4.0, 9.23], [-2.65, 5.3, 9.65], [-0.0, 2.66, 11.28], [-2.65, 5.3, 11.37], [0.0, 2.65, 13.04], [-1.33, 6.63, 13.29], [1.33, 1.33, 13.29], [1.33, 3.98, 13.29], [3.98, 3.98, 13.29], [-2.65, 5.3, 13.55], [0.0, 2.65, 15.21], [-2.65, 5.3, 15.3], [0.0, 2.65, 16.96], [-1.33, 6.63, 17.21], [1.33, 1.33, 17.21], [1.33, 3.98, 17.21], [3.98, 3.98, 17.21], [-2.65, 5.3, 17.47], [0.0, 2.65, 19.13], [-2.65, 5.3, 19.22], [0.0, 2.65, 20.88], [-1.33, 6.63, 21.14], [1.33, 1.33, 21.14], [1.33, 3.98, 21.14], [3.98, 3.98, 21.14], [-2.65, 5.3, 21.39], [0.0, 2.65, 23.05], [-2.65, 5.3, 23.14], [0.0, 2.65, 24.8], [-1.33, 6.63, 25.06], [1.33, 1.33, 25.06], [1.33, 3.98, 25.06], [3.98, 3.98, 25.06], [-2.65, 5.3, 25.32], [0.03, 2.67, 27.07], [-2.66, 5.27, 27.09], [0.16, 2.68, 28.78], [-1.2, 6.46, 29.05], [-3.82, 6.75, 29.05], [1.21, 4.14, 29.05], [3.83, 3.85, 29.1], [-2.67, 5.13, 29.26], [-2.69, 5.29, 31.0], [-0.0, 7.95, 7.28], [0.01, 7.96, 8.96], [3.95, 6.6, 9.24], [1.35, 6.6, 9.24], [-3.96, 4.01, 9.23], [-1.36, 4.0, 9.23], [2.66, 5.3, 9.65], [-0.0, 7.96, 11.28], [2.65, 5.3, 11.37], [0.0, 7.95, 13.04], [-1.33, 1.33, 13.29], [1.33, 6.63, 13.29], [1.33, 9.28, 13.29], [-1.33, 3.98, 13.29], [2.65, 5.3, 13.55], [0.0, 7.95, 15.21], [2.65, 5.3, 15.3], [0.0, 7.95, 16.96], [-1.33, 1.33, 17.21], [1.33, 6.63, 17.21], [1.33, 9.28, 17.21], [-1.33, 3.98, 17.21], [2.65, 5.3, 17.47], [0.0, 7.95, 19.13], [2.65, 5.3, 19.22], [0.0, 7.95, 20.88], [-1.33, 1.33, 21.14], [1.33, 6.63, 21.14], [1.33, 9.28, 21.14], [-1.33, 3.98, 21.14], [2.65, 5.3, 21.39], [0.0, 7.95, 23.05], [2.65, 5.3, 23.14], [0.0, 7.95, 24.8], [-1.33, 1.33, 25.06], [1.33, 6.63, 25.06], [1.33, 9.28, 25.06], [-1.33, 3.98, 25.06], [2.65, 5.3, 25.32], [-0.06, 7.97, 27.07], [2.67, 5.32, 27.09], [-0.15, 7.93, 28.79], [-1.14, 1.24, 29.11], [1.44, 6.8, 29.06], [1.16, 9.36, 29.1], [-1.43, 3.8, 29.11], [2.69, 5.47, 29.26], [2.63, 5.39, 31.01], [-1.65, 2.8, 48.01], [-0.16, 9.59, 48.01], [-2.98, 5.06, 48.72], [2.89, 5.61, 48.72], [1.62, 5.48, 46.27], [-2.84, 6.32, 46.27], [-0.33, 7.52, 46.19], [0.42, 2.97, 46.18], [-1.09, 2.86, 43.86], [-0.22, 9.02, 43.86], [-3.02, 4.86, 43.86], [3.08, 5.65, 43.86], [1.57, 5.51, 41.53], [-2.87, 6.37, 41.53], [-0.37, 7.51, 41.53], [0.42, 3.0, 41.53], [-1.09, 2.86, 39.2], [-0.22, 9.02, 39.2], [-3.02, 4.86, 39.2], [3.08, 5.65, 39.2], [1.49, 5.49, 36.9], [-2.85, 6.45, 36.89], [-0.34, 7.58, 36.85], [0.36, 2.98, 36.86], [-1.14, 2.78, 34.42], [-0.14, 9.08, 34.42], [-2.94, 4.92, 34.64], [3.03, 5.58, 34.65], [1.33, 5.36, 32.44], [-2.72, 6.61, 32.42], [-0.19, 7.66, 32.07], [0.28, 2.83, 32.07]], "relaxed_positions_A": [[-0.0, 2.65, 7.28], [0.01, 2.65, 8.96], [-1.35, 6.6, 9.24], [-3.95, 6.6, 9.24], [1.35, 4.01, 9.23], [3.94, 4.0, 9.23], [-2.65, 5.3, 9.65], [-0.0, 2.66, 11.28], [-2.65, 5.3, 11.37], [0.0, 2.65, 13.04], [-1.33, 6.63, 13.29], [1.33, 1.33, 13.29], [1.33, 3.98, 13.29], [3.98, 3.98, 13.29], [-2.65, 5.3, 13.55], [0.0, 2.65, 15.21], [-2.65, 5.3, 15.3], [0.0, 2.65, 16.96], [-1.33, 6.63, 17.21], [1.33, 1.33, 17.21], [1.33, 3.98, 17.21], [3.98, 3.98, 17.21], [-2.65, 5.3, 17.47], [0.0, 2.65, 19.13], [-2.65, 5.3, 19.22], [0.0, 2.65, 20.88], [-1.33, 6.63, 21.14], [1.33, 1.33, 21.14], [1.33, 3.98, 21.14], [3.98, 3.98, 21.14], [-2.65, 5.3, 21.39], [0.0, 2.65, 23.05], [-2.65, 5.3, 23.14], [0.0, 2.65, 24.8], [-1.33, 6.63, 25.06], [1.33, 1.33, 25.06], [1.33, 3.98, 25.06], [3.98, 3.98, 25.06], [-2.65, 5.3, 25.31], [0.0, 2.66, 26.99], [-2.66, 5.27, 27.06], [0.18, 2.68, 28.73], [-1.19, 6.44, 28.94], [-3.79, 6.77, 28.96], [1.2, 4.16, 28.95], [3.8, 3.83, 29.0], [-2.68, 5.11, 29.22], [-2.68, 5.32, 30.95], [-0.0, 7.95, 7.28], [0.01, 7.96, 8.96], [3.95, 6.6, 9.24], [1.35, 6.6, 9.24], [-3.96, 4.01, 9.23], [-1.36, 4.0, 9.23], [2.66, 5.3, 9.65], [-0.0, 7.96, 11.28], [2.65, 5.3, 11.37], [0.0, 7.95, 13.04], [-1.33, 1.33, 13.29], [1.33, 6.63, 13.29], [1.33, 9.28, 13.29], [-1.33, 3.98, 13.29], [2.65, 5.3, 13.55], [0.0, 7.95, 15.21], [2.65, 5.3, 15.3], [0.0, 7.95, 16.96], [-1.33, 1.33, 17.21], [1.33, 6.63, 17.21], [1.33, 9.28, 17.21], [-1.33, 3.98, 17.21], [2.65, 5.3, 17.47], [0.0, 7.95, 19.13], [2.65, 5.3, 19.22], [0.0, 7.95, 20.88], [-1.33, 1.33, 21.14], [1.33, 6.63, 21.14], [1.33, 9.28, 21.14], [-1.33, 3.98, 21.14], [2.65, 5.3, 21.39], [0.0, 7.95, 23.05], [2.65, 5.3, 23.14], [0.0, 7.95, 24.8], [-1.33, 1.33, 25.06], [1.33, 6.63, 25.06], [1.33, 9.28, 25.06], [-1.33, 3.98, 25.06], [2.65, 5.3, 25.31], [-0.03, 7.97, 26.99], [2.67, 5.33, 27.06], [-0.16, 7.92, 28.73], [-1.11, 1.21, 29.06], [1.46, 6.82, 29.0], [1.13, 9.39, 29.05], [-1.46, 3.78, 29.05], [2.7, 5.48, 29.23], [2.61, 5.37, 30.96], [-1.64, 2.79, 47.97], [-0.15, 9.58, 47.97], [-2.96, 5.04, 48.69], [2.9, 5.6, 48.69], [1.64, 5.47, 46.24], [-2.82, 6.31, 46.23], [-0.31, 7.51, 46.15], [0.44, 2.96, 46.15], [-1.07, 2.85, 43.83], [-0.2, 9.01, 43.83], [-3.0, 4.85, 43.83], [3.09, 5.64, 43.83], [1.58, 5.5, 41.5], [-2.85, 6.36, 41.5], [-0.35, 7.5, 41.5], [0.44, 2.99, 41.5], [-1.07, 2.85, 39.17], [-0.2, 9.01, 39.17], [-3.0, 4.85, 39.17], [3.09, 5.64, 39.17], [1.51, 5.47, 36.9], [-2.83, 6.43, 36.89], [-0.32, 7.58, 36.77], [0.37, 2.96, 36.77], [-1.14, 2.76, 34.39], [-0.12, 9.08, 34.39], [-2.91, 4.92, 34.58], [3.03, 5.55, 34.59], [1.31, 5.37, 32.43], [-2.72, 6.63, 32.41], [-0.18, 7.7, 31.94], [0.26, 2.82, 31.95]], "largest_force_eV_per_A": 0.071}, "notes_on_the_results": {"warnings": ["The slab of WO₃ carries a field, by which its levels are put 0.16 eV lower at the interface than in its middle. The values are less sure for that.", "WO₃'s bare levels, and so the dipole, are those of its partly filled plane, and may be far from a real surface's. So may the line-up, where the crystals hardly bond.", "In r²SCAN's narrower gaps the two crystals' bands overlap, so charge that passes between them may make the offsets too small."]}, "run_times": ["structure search with the learned potential PET-MAD and D3 (128 atoms): 399 s on 16 vCPUs (Intel Xeon).", "r²SCAN+rVV10 potentials and edges of a bulk crystal in our DFT code, 2 runs (4 to 8 atoms): 8 to 13 s each on 16 vCPUs (AMD EPYC, Intel Xeon).", "HSE06 band edges of a bulk crystal in our DFT code, 2 runs (4 to 8 atoms): 5 to 11 s each on 16 vCPUs (AMD EPYC).", "r²SCAN+rVV10 relaxation of a slab in our DFT code, 3 runs (32 to 128 atoms): 18 to 320 s each on 16 vCPUs (Intel Xeon).", "r²SCAN+rVV10 single point of a slab in our DFT code, 3 runs (32 to 128 atoms): 41 to 385 s each on 16 vCPUs (Intel Xeon)."]}